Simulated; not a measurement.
{"material": "Fm-3m VH₂(111) on Pnna SnWO₄(100)", "family": "metals on semiconductors and insulators", "design": {"substrate": "SnWO4", "film": "VH2", "fit": 1}, "method": "One abrupt interface between two stoichiometric slabs in vacuum, at 0 K, with the film strained to the substrate. Indices are on the axes of each space group's standard setting. Each crystal was relaxed beforehand in r²SCAN+rVV10 in VASP. The learned potential PET-MAD ranked its faces and endings, and with D3 chose the arrangement, and but for magnetic metals and some other magnets set the film's thinning and inner displacements and each slab's far face, which DFT holds as they are. r²SCAN+rVV10 in our DFT code (PAW, 480 eV, dipole correction) relaxed up to 6 Å on each side of the interface, and the same atoms of each slab alone, for up to three pairs of endings. The values are those of the pair with the highest work of separation less the cost of its two cuts, which is the potential's less what the bare slabs gain in DFT. Band edges are those of the unstrained bulk crystals in HSE06, plus any spin–orbit shift from r²SCAN in VASP, lined up by the atoms' potentials in each slab's middle, and followed to the interface along any field there.", "check_against_measurements": {"summary": "The barriers were compared with published measurements on 249 pairs, whatever face was measured and with a pair's two barriers related by its measured gap, and were 0.45 eV off for electrons and 0.53 for holes (root mean square), with the largest misses on wide gaps. Their differences between two substrates under one metal beat predicting none, though for electrons only narrowly without the gaps of over 5 eV, but those between two metals on one substrate didn't: they were 0.44 eV off against 0.38, though 70% of those measured at 0.2 eV or more had the right sign. The works were compared with those of 62 pairs, mostly from liquid drops on ceramics or glass and then raised by 28% (the median by which the solid metals' calculated surface energies exceed their liquids' measured surface tensions), and were 0.76 J/m² too high on average, most of all on nitrides, SiC and diamond, and their differences were worse than predicting none (1.04 against 0.54 J/m²). The dipole is unchecked. Where two metals' barriers were calculated to differ by 0.65 eV or more, the measured difference was typically a third of that, so a ranking of metals is the calculation's, and may not hold in real contacts. The 25 electron barriers that were calculated at 0.6 eV or less, with 1.5 eV or more for holes, were 0.5 eV too low on average. About a fifth of the library was added after this comparison: most of its magnets, ordered alloys and semimetals, every crystal of over 24 atoms, and those with Pr, Nd or a noble gas. Eleven electron barriers with those metals, seven of them Cr's, were then 0.77 eV off, or 0.43 without Cr on BN, which was 2.2 eV too low. Three more were stopped unfinished.", "properties": {"electron barrier": {"bar": "missed, with an error in a change of substrate of 0.63 eV, against a bar of 0.40 and 1.31 for predicting no change", "least_change_taken_as_resolved": "0.65 eV"}, "hole barrier": {"bar": "missed, with an error in a change of substrate of 0.80 eV, against a bar of 0.40 and 1.71 for predicting no change", "least_change_taken_as_resolved": "0.8 eV"}}, "failed": {"a barrier's change between two metals on one substrate": "an error of 0.44 eV, against a bar of 0.40 and 0.38 for predicting no change", "work of separation": "an error in a change of 1.04 J/m², against a bar of 0.45 and 0.54 for predicting no change"}}, "known_limit": "Against measurements of liquid metals on crystals with a gap, this method's works of separation did worse than predicting no change. They are those of ideal, clean faces, and can be many times the measured ones, above all on diamond, SiC and nitrides.", "warnings": ["VH₂ is taken to have no magnetic order, and so has no spin here, whether or not r²SCAN would give it a moment.", "Nothing tests how far the two crystals would react in time, or whether this interface could be grown. Other faces, endings or oxygen contents can give very different values."], "caution": "Some of these results are doubtful; see the notes after them.", "substrate": {"formula": "SnWO4", "space_group": "Pnna", "lattice_lengths_A": [5.564, 11.667, 4.98], "face": "(100)", "cells_in_the_ending": 1, "outer_planes_before_relaxing": "O₄, W at 0.3 Å, Sn₂ at 0.8 Å, WO₂ at 1.5 Å", "on_the_relaxed_bare_face": "each element's outermost atom lies at a depth of 0.0 Å for O, 1.2 Å for Sn and 1.2 Å for W", "hse06_gap_eV": 1.78, "r2scan_rvv10_gap_without_spin_orbit_coupling_eV": 1.25, "spin_orbit_coupling_included": true, "bare_ionisation_energy_eV": 6.62, "bare_electron_affinity_eV": 4.84}, "film": {"formula": "VH2", "space_group": "Fm-3m", "lattice_lengths_A": [4.182, 4.182, 4.182], "face": "(111)", "cells_in_the_ending": 1, "outer_planes_before_relaxing": "H, V at 0.6 Å, H at 1.2 Å, H at 2.4 Å", "on_the_relaxed_bare_face": "each element's outermost atom lies at a depth of 0.0 Å for H and 0.9 Å for V", "note": "The lattice lengths are the unstrained crystal's, and the bare levels the strained film's.", "bare_work_function_eV": 4.58}, "fit": "8 cells of VH₂(111) on 1 of SnWO₄(100), with [1-21] along [001], in 58.1 Å² and 192 atoms; the film is strained by −1.4% and −2.8% in the plane and +1.1% along its normal", "values": {"electron_barrier_eV": 0.14, "hole_barrier_eV": 1.63, "work_of_separation_J_per_m2": 0.63, "shortest_distance_across_A": 2.0, "interface_dipole_eV": -0.41}, "standard_errors": {"electron_barrier_eV": 0.2, "hole_barrier_eV": 0.2, "interface_dipole_eV": 0.2}, "definitions": {"electron_barrier_eV": "The substrate's conduction edge less the Fermi level.", "hole_barrier_eV": "The Fermi level less the substrate's valence edge.", "work_of_separation_J_per_m2": "The energy to part the interface into two relaxed slabs, with the film still strained.", "shortest_distance_across_A": "The shortest distance between an atom of the substrate and one of the film.", "interface_dipole_eV": "How far joining raises the film's levels against the substrate's, from where a common vacuum level puts them.", "standard_errors": "Rough allowances for tied endings, a field in a slab, charge in r²SCAN's bands or a semimetal's gap on the k-mesh. They aren't statistical, and leave out the method's own error."}, "search": ["the learned potential PET-MAD, with D3's dispersion, relaxed 32 placings, and has a work of separation of 0.73 J/m² for this one", "SnWO₄ ends, before relaxing and in one cell of its face, in O₄, W at 0.3 Å, Sn₂ at 0.8 Å, WO₂ at 1.5 Å", "VH₂ ends, before relaxing and in one cell of its face, in H, V at 0.6 Å, H at 1.2 Å, H at 2.4 Å"], "other_endings": [], "bonding": "shortest distance across 2.00 Å (V–O, the film's atom first); contacts within 1.17 times their covalent radii and 0.7 Å of both atoms' shortest: V–O 6.9 per nm² at 2.00–2.04 Å, H–W 1.7 per nm² at 2.23 Å", "structure": {"cell_A": [[4.98, 0.0, 0.0], [0.0, 11.667, 0.0], [0.0, 0.0, 44.8]], "symbols": "O O O O W Sn Sn W O O O O O O O O W Sn Sn W O O O O O O O O W Sn Sn W O O O O O O O O W Sn Sn W O O O O O O O O W Sn Sn W O O O O O O O O W Sn Sn W O O O O O O O O W Sn Sn W O O O O O O O O W Sn Sn W O O O O H V H H V H H V H H V H H V H H V H H V H H V H H V H H V H H V H H V H H V H H V H H V H H V H H V H H V H H V H H V H H V H H V H H V H H V H H V H H V H H V H H V H H V H H V H H V H H V H", "substrate_atoms": 96, "positions_from_the_learned_potential_A": [[0.49, 1.61, 6.55], [2.01, 4.2, 6.55], [4.96, 8.18, 7.07], [2.47, 9.31, 7.02], [1.25, 2.91, 7.48], [4.01, 0.01, 7.65], [3.47, 5.82, 7.64], [1.24, 8.74, 8.1], [4.96, 3.7, 8.47], [2.51, 2.12, 8.48], [0.52, 10.53, 8.56], [1.98, 6.97, 8.55], [4.59, 1.29, 9.53], [2.89, 4.54, 9.54], [0.02, 8.2, 9.88], [2.48, 9.29, 9.86], [3.74, 2.91, 10.04], [1.12, 11.55, 10.5], [1.38, 5.95, 10.5], [3.74, 8.75, 11.0], [4.97, 3.48, 11.21], [2.51, 2.35, 11.21], [4.47, 10.47, 11.37], [3.0, 7.03, 11.37], [0.49, 1.22, 12.49], [2.0, 4.62, 12.49], [4.98, 8.19, 12.64], [2.49, 9.31, 12.64], [1.24, 2.92, 12.83], [3.88, 0.0, 13.33], [3.59, 5.83, 13.33], [1.24, 8.75, 13.83], [4.98, 3.47, 14.02], [2.49, 2.36, 14.02], [0.49, 10.45, 14.17], [2.0, 7.05, 14.17], [4.49, 1.22, 15.27], [2.98, 4.62, 15.27], [0.0, 8.19, 15.42], [2.49, 9.31, 15.42], [3.73, 2.92, 15.61], [1.1, 0.0, 16.11], [1.39, 5.83, 16.11], [3.73, 8.75, 16.61], [0.0, 3.47, 16.8], [2.49, 2.36, 16.8], [4.49, 10.45, 16.95], [2.98, 7.05, 16.95], [0.49, 1.22, 18.06], [2.0, 4.62, 18.06], [4.98, 8.19, 18.2], [2.49, 9.31, 18.2], [1.24, 2.92, 18.4], [3.88, 0.0, 18.89], [3.59, 5.83, 18.89], [1.24, 8.75, 19.39], [4.98, 3.47, 19.58], [2.49, 2.36, 19.58], [0.49, 10.45, 19.73], [2.0, 7.05, 19.73], [4.49, 1.22, 20.84], [2.98, 4.62, 20.84], [0.0, 8.19, 20.98], [2.49, 9.31, 20.98], [3.73, 2.92, 21.18], [1.1, 0.0, 21.68], [1.39, 5.83, 21.68], [3.73, 8.75, 22.17], [0.0, 3.47, 22.37], [2.49, 2.36, 22.37], [4.49, 10.45, 22.51], [2.98, 7.05, 22.51], [0.49, 1.21, 23.67], [1.99, 4.62, 23.68], [0.04, 8.17, 23.75], [2.47, 9.34, 23.76], [1.24, 2.91, 23.99], [3.83, 0.06, 24.42], [3.64, 5.76, 24.42], [1.25, 8.75, 24.91], [0.01, 3.44, 25.2], [2.47, 2.38, 25.2], [0.39, 10.37, 25.38], [2.11, 7.14, 25.38], [4.43, 1.16, 26.47], [3.02, 4.66, 26.45], [4.89, 7.85, 26.43], [2.54, 9.62, 26.47], [3.71, 2.9, 26.83], [1.1, 11.64, 27.15], [1.35, 5.81, 27.1], [3.72, 8.7, 27.48], [4.85, 3.45, 28.11], [2.55, 2.37, 28.09], [4.89, 9.98, 28.09], [2.47, 7.5, 28.09], [1.61, 0.69, 38.25], [4.92, 0.69, 37.44], [0.76, 2.15, 36.87], [4.92, 0.7, 35.69], [0.76, 2.16, 35.06], [1.58, 0.7, 34.43], [0.75, 2.15, 33.25], [1.61, 0.72, 32.65], [4.91, 0.69, 32.08], [1.62, 0.76, 30.86], [4.89, 0.72, 30.37], [0.71, 2.02, 29.54], [1.61, 3.61, 38.25], [4.92, 3.61, 37.44], [0.76, 5.07, 36.87], [4.92, 3.61, 35.69], [0.76, 5.07, 35.06], [1.58, 3.61, 34.43], [0.79, 5.07, 33.26], [1.58, 3.59, 32.61], [4.9, 3.61, 31.95], [1.58, 3.57, 30.78], [4.92, 3.62, 30.06], [0.84, 5.15, 29.55], [4.1, 2.15, 38.25], [2.43, 2.15, 37.44], [3.25, 3.61, 36.87], [2.43, 2.16, 35.69], [3.25, 3.62, 35.06], [4.07, 2.16, 34.43], [3.24, 3.61, 33.25], [4.06, 2.18, 32.6], [2.41, 2.15, 31.94], [4.06, 2.21, 30.78], [2.43, 2.16, 30.05], [3.21, 3.75, 29.6], [1.61, 6.52, 38.25], [4.92, 6.53, 37.44], [0.76, 7.98, 36.87], [4.92, 6.53, 35.69], [0.76, 7.99, 35.06], [1.58, 6.53, 34.43], [0.74, 7.99, 33.25], [1.6, 6.56, 32.65], [4.91, 6.53, 32.05], [1.64, 6.58, 30.84], [4.94, 6.53, 30.31], [0.68, 7.95, 29.48], [4.1, 5.07, 38.25], [2.43, 5.07, 37.44], [3.25, 6.52, 36.87], [2.43, 5.07, 35.69], [3.25, 6.53, 35.06], [4.07, 5.07, 34.43], [3.27, 6.52, 33.26], [4.11, 5.05, 32.65], [2.42, 5.07, 32.09], [4.14, 5.03, 30.86], [2.43, 5.07, 30.38], [3.33, 6.39, 29.65], [1.61, 9.44, 38.25], [4.92, 9.44, 37.44], [0.76, 10.9, 36.87], [4.92, 9.45, 35.69], [0.76, 10.91, 35.06], [1.58, 9.45, 34.43], [0.77, 10.9, 33.26], [1.56, 9.43, 32.6], [4.88, 9.44, 31.93], [1.54, 9.41, 30.76], [4.85, 9.48, 30.04], [0.79, 11.05, 29.65], [4.1, 7.98, 38.25], [2.43, 7.98, 37.44], [3.25, 9.44, 36.87], [2.43, 7.99, 35.69], [3.25, 9.45, 35.06], [4.07, 7.99, 34.43], [3.23, 9.44, 33.25], [4.06, 8.0, 32.61], [2.4, 8.0, 31.94], [4.07, 8.02, 30.79], [2.43, 7.97, 30.07], [3.08, 9.53, 29.43], [4.1, 10.9, 38.25], [2.43, 10.9, 37.44], [3.25, 0.69, 36.87], [2.43, 10.91, 35.69], [3.25, 0.7, 35.06], [4.07, 10.91, 34.43], [3.28, 0.69, 33.26], [4.08, 10.87, 32.64], [2.41, 10.9, 32.05], [4.08, 10.88, 30.84], [2.39, 10.94, 30.32], [3.3, 0.61, 29.53]], "relaxed_positions_A": [[0.49, 1.61, 6.55], [2.01, 4.2, 6.55], [4.96, 8.18, 7.07], [2.47, 9.31, 7.02], [1.25, 2.91, 7.48], [4.01, 0.01, 7.65], [3.47, 5.82, 7.64], [1.24, 8.74, 8.1], [4.96, 3.7, 8.47], [2.51, 2.12, 8.48], [0.52, 10.53, 8.56], [1.98, 6.97, 8.55], [4.59, 1.29, 9.53], [2.89, 4.54, 9.54], [0.02, 8.2, 9.88], [2.48, 9.29, 9.86], [3.74, 2.91, 10.04], [1.12, 11.55, 10.5], [1.38, 5.95, 10.5], [3.74, 8.75, 11.0], [4.97, 3.48, 11.21], [2.51, 2.35, 11.21], [4.47, 10.47, 11.37], [3.0, 7.03, 11.37], [0.49, 1.22, 12.49], [2.0, 4.62, 12.49], [4.98, 8.19, 12.64], [2.49, 9.31, 12.64], [1.24, 2.92, 12.83], [3.88, 0.0, 13.33], [3.59, 5.83, 13.33], [1.24, 8.75, 13.83], [4.98, 3.47, 14.02], [2.49, 2.36, 14.02], [0.49, 10.45, 14.17], [2.0, 7.05, 14.17], [4.49, 1.22, 15.27], [2.98, 4.62, 15.27], [0.0, 8.19, 15.42], [2.49, 9.31, 15.42], [3.73, 2.92, 15.61], [1.1, 0.0, 16.11], [1.39, 5.83, 16.11], [3.73, 8.75, 16.61], [0.0, 3.47, 16.8], [2.49, 2.36, 16.8], [4.49, 10.45, 16.95], [2.98, 7.05, 16.95], [0.49, 1.22, 18.06], [2.0, 4.62, 18.06], [4.98, 8.19, 18.2], [2.49, 9.31, 18.2], [1.24, 2.92, 18.4], [3.88, 0.0, 18.89], [3.59, 5.83, 18.89], [1.24, 8.75, 19.39], [4.98, 3.47, 19.58], [2.49, 2.36, 19.58], [0.49, 10.45, 19.73], [2.0, 7.05, 19.73], [4.49, 1.22, 20.84], [2.98, 4.62, 20.84], [0.0, 8.19, 20.98], [2.49, 9.31, 20.98], [3.73, 2.92, 21.18], [1.1, 0.0, 21.68], [1.39, 5.83, 21.68], [3.73, 8.75, 22.17], [0.0, 3.47, 22.37], [2.49, 2.36, 22.37], [4.49, 10.45, 22.51], [2.98, 7.05, 22.51], [0.5, 1.2, 23.64], [1.99, 4.64, 23.64], [0.03, 8.16, 23.75], [2.46, 9.34, 23.75], [1.25, 2.91, 23.96], [3.85, 0.05, 24.45], [3.63, 5.77, 24.42], [1.25, 8.76, 24.92], [0.03, 3.44, 25.2], [2.48, 2.37, 25.18], [0.39, 10.37, 25.37], [2.11, 7.12, 25.36], [4.45, 1.15, 26.46], [3.02, 4.68, 26.41], [4.93, 7.9, 26.44], [2.53, 9.59, 26.46], [3.72, 2.91, 26.78], [1.13, 11.7, 27.16], [1.34, 5.79, 27.05], [3.72, 8.72, 27.49], [4.84, 3.48, 28.07], [2.54, 2.37, 28.03], [4.83, 10.04, 28.13], [2.57, 7.43, 28.11], [1.6, 0.67, 38.35], [4.92, 0.67, 37.54], [0.75, 2.13, 36.97], [4.91, 0.68, 35.79], [0.75, 2.14, 35.16], [1.58, 0.68, 34.53], [0.76, 2.14, 33.33], [1.61, 0.68, 32.74], [4.91, 0.67, 32.16], [1.57, 0.79, 30.91], [4.82, 0.75, 30.43], [0.67, 2.01, 29.51], [1.6, 3.59, 38.35], [4.92, 3.59, 37.54], [0.75, 5.05, 36.97], [4.91, 3.6, 35.79], [0.75, 5.06, 35.16], [1.58, 3.6, 34.53], [0.81, 5.06, 33.35], [1.59, 3.59, 32.68], [4.91, 3.6, 32.0], [1.58, 3.53, 30.81], [4.94, 3.66, 30.06], [0.88, 5.17, 29.5], [4.09, 2.13, 38.35], [2.43, 2.13, 37.54], [3.24, 3.59, 36.97], [2.42, 2.14, 35.79], [3.24, 3.6, 35.16], [4.07, 2.14, 34.53], [3.26, 3.6, 33.33], [4.08, 2.15, 32.66], [2.41, 2.15, 31.99], [4.03, 2.26, 30.79], [2.41, 2.11, 30.02], [3.21, 3.74, 29.59], [1.6, 6.51, 38.35], [4.92, 6.51, 37.54], [0.75, 7.97, 36.97], [4.91, 6.51, 35.79], [0.75, 7.97, 35.16], [1.58, 6.51, 34.53], [0.75, 7.98, 33.35], [1.61, 6.55, 32.72], [4.91, 6.54, 32.13], [1.69, 6.57, 30.9], [4.99, 6.5, 30.4], [0.69, 7.95, 29.45], [4.09, 5.05, 38.35], [2.43, 5.05, 37.54], [3.24, 6.51, 36.97], [2.42, 5.06, 35.79], [3.24, 6.52, 35.16], [4.07, 5.06, 34.53], [3.27, 6.52, 33.35], [4.11, 5.06, 32.75], [2.44, 5.06, 32.18], [4.15, 5.03, 30.93], [2.42, 5.04, 30.46], [3.37, 6.34, 29.71], [1.6, 9.42, 38.35], [4.92, 9.42, 37.54], [0.75, 10.88, 36.97], [4.91, 9.43, 35.79], [0.75, 10.89, 35.16], [1.58, 9.43, 34.53], [0.76, 10.89, 33.35], [1.56, 9.42, 32.71], [4.88, 9.43, 32.0], [1.55, 9.41, 30.82], [4.84, 9.47, 30.08], [0.74, 11.05, 29.74], [4.09, 7.97, 38.35], [2.43, 7.97, 37.54], [3.24, 9.42, 36.97], [2.42, 7.97, 35.79], [3.24, 9.43, 35.16], [4.07, 7.97, 34.53], [3.23, 9.43, 33.35], [4.06, 7.99, 32.71], [2.41, 8.0, 32.0], [4.1, 8.0, 30.86], [2.48, 7.98, 30.07], [2.96, 9.59, 29.39], [4.09, 10.88, 38.35], [2.43, 10.88, 37.54], [3.24, 0.67, 36.97], [2.42, 10.89, 35.79], [3.24, 0.68, 35.16], [4.07, 10.89, 34.53], [3.28, 0.69, 33.35], [4.07, 10.87, 32.73], [2.4, 10.87, 32.14], [4.05, 10.88, 30.89], [2.36, 10.97, 30.41], [3.28, 0.57, 29.44]], "largest_force_eV_per_A": 0.066}, "notes_on_the_results": {"warnings": ["The Fermi level has reached r²SCAN's own conduction band, whose carriers hold it back, so the barriers are less sure. The edges are read just behind the relaxed atoms."]}, "run_times": ["structure search with the learned potential PET-MAD and D3 (192 atoms): 569 s on 16 vCPUs (AMD EPYC).", "r²SCAN+rVV10 potentials and edges of a bulk crystal in our DFT code (24 atoms): 9 s on 16 vCPUs (AMD EPYC).", "HSE06 band edges of a bulk crystal in our DFT code (24 atoms): 11 s on 60 vCPUs (AMD EPYC).", "r²SCAN+rVV10 relaxation of a slab in our DFT code, 3 runs (96 to 192 atoms): 47 to 715 s each on 16 vCPUs (AMD EPYC).", "r²SCAN+rVV10 single point of a slab in our DFT code (192 atoms): 263 s on 60 vCPUs (Intel Xeon).", "r²SCAN+rVV10 single point of a slab in our DFT code, 2 runs (96 atoms): 154 to 405 s each on 16 vCPUs (AMD EPYC, Intel Xeon)."]}